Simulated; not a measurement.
{"material": "P4₂/mnm TaO₂(110) on C2/c CaAl₄O₇(100)", "family": "metals on semiconductors and insulators", "design": {"substrate": "CaAl4O7", "film": "TaO2", "fit": 1}, "method": "One abrupt interface between two stoichiometric slabs in vacuum, at 0 K, with the film strained to the substrate. Indices are on the axes of each space group's standard setting. Each crystal was relaxed beforehand in r²SCAN+rVV10 in VASP. The learned potential PET-MAD ranked its faces and endings, and with D3 chose the arrangement, and but for magnetic metals and some other magnets set the film's thinning and inner displacements and each slab's far face, which DFT holds as they are. r²SCAN+rVV10 in our DFT code (PAW, 480 eV, dipole correction) relaxed up to 6 Å on each side of the interface, and the same atoms of each slab alone, for up to three pairs of endings. The values are those of the pair with the highest work of separation less the cost of its two cuts, which is the potential's less what the bare slabs gain in DFT. Band edges are those of the unstrained bulk crystals in HSE06, plus any spin–orbit shift from r²SCAN in VASP, lined up by the atoms' potentials in each slab's middle, and followed to the interface along any field there.", "check_against_measurements": {"summary": "The barriers were compared with published measurements on 249 pairs, whatever face was measured and with a pair's two barriers related by its measured gap, and were 0.45 eV off for electrons and 0.53 for holes (root mean square), with the largest misses on wide gaps. Their differences between two substrates under one metal beat predicting none, though for electrons only narrowly without the gaps of over 5 eV, but those between two metals on one substrate didn't: they were 0.44 eV off against 0.38, though 70% of those measured at 0.2 eV or more had the right sign. The works were compared with those of 62 pairs, mostly from liquid drops on ceramics or glass and then raised by 28% (the median by which the solid metals' calculated surface energies exceed their liquids' measured surface tensions), and were 0.76 J/m² too high on average, most of all on nitrides, SiC and diamond, and their differences were worse than predicting none (1.04 against 0.54 J/m²). The dipole is unchecked. Where two metals' barriers were calculated to differ by 0.65 eV or more, the measured difference was typically a third of that, so a ranking of metals is the calculation's, and may not hold in real contacts. The 25 electron barriers that were calculated at 0.6 eV or less, with 1.5 eV or more for holes, were 0.5 eV too low on average. About a fifth of the library was added after this comparison: most of its magnets, ordered alloys and semimetals, every crystal of over 24 atoms, and those with Pr, Nd or a noble gas. Eleven electron barriers with those metals, seven of them Cr's, were then 0.77 eV off, or 0.43 without Cr on BN, which was 2.2 eV too low. Three more were stopped unfinished.", "properties": {"electron barrier": {"bar": "missed, with an error in a change of substrate of 0.63 eV, against a bar of 0.40 and 1.31 for predicting no change", "least_change_taken_as_resolved": "0.65 eV"}, "hole barrier": {"bar": "missed, with an error in a change of substrate of 0.80 eV, against a bar of 0.40 and 1.71 for predicting no change", "least_change_taken_as_resolved": "0.8 eV"}}, "failed": {"a barrier's change between two metals on one substrate": "an error of 0.44 eV, against a bar of 0.40 and 0.38 for predicting no change", "work of separation": "an error in a change of 1.04 J/m², against a bar of 0.45 and 0.54 for predicting no change"}}, "known_limit": "Against measurements of liquid metals on crystals with a gap, this method's works of separation did worse than predicting no change. They are those of ideal, clean faces, and can be many times the measured ones, above all on diamond, SiC and nitrides.", "warnings": ["Nothing tests how far the two crystals would react in time, or whether this interface could be grown. Other faces, endings or oxygen contents can give very different values."], "caution": "Some of these results are doubtful; see the notes after them.", "substrate": {"formula": "CaAl4O7", "space_group": "C2/c", "lattice_lengths_A": [12.825, 8.862, 5.441], "face": "(100)", "cells_in_the_ending": 1, "outer_planes_before_relaxing": "CaO, Al₂O₄ at 1.4 Å, Al₂ at 2.0 Å, O₂ at 2.4 Å (the cut goes through a plane of Ca₂O₂, and leaves it partly filled, with CaO)", "on_the_relaxed_bare_face": "each element's outermost atom lies at a depth of 0.0 Å for O, 0.4 Å for Ca and 1.1 Å for Al", "hse06_gap_eV": 5.88, "r2scan_rvv10_gap_without_spin_orbit_coupling_eV": 4.73, "spin_orbit_coupling_included": false, "bare_ionisation_energy_eV": 6.98, "bare_electron_affinity_eV": 1.11}, "film": {"formula": "TaO2", "space_group": "P4_2/mnm", "lattice_lengths_A": [4.948, 4.948, 2.853], "face": "(110)", "cells_in_the_ending": 1, "outer_planes_before_relaxing": "O, Ta₂O₂ at 1.5 Å", "on_the_relaxed_bare_face": "each element's outermost atom lies at a depth of 0.0 Å for O and 1.2 Å for Ta", "note": "The lattice lengths are the unstrained crystal's, and the bare levels the strained film's.", "bare_work_function_eV": 4.37}, "fit": "5 cells of TaO₂(110) on 2 of CaAl₄O₇(100), with [1-1-2] along [010], in 96.4 Å² and 264 atoms; the film is strained by −1.6% and −1.9% in the plane and +0.8% along its normal", "values": {"electron_barrier_eV": 1.91, "hole_barrier_eV": 3.97, "work_of_separation_J_per_m2": 1.28, "shortest_distance_across_A": 1.73, "interface_dipole_eV": 1.35}, "standard_errors": {}, "definitions": {"electron_barrier_eV": "The substrate's conduction edge less the Fermi level.", "hole_barrier_eV": "The Fermi level less the substrate's valence edge.", "work_of_separation_J_per_m2": "The energy to part the interface into two relaxed slabs, with the film still strained.", "shortest_distance_across_A": "The shortest distance between an atom of the substrate and one of the film.", "interface_dipole_eV": "How far joining raises the film's levels against the substrate's, from where a common vacuum level puts them."}, "search": ["the learned potential PET-MAD, with D3's dispersion, relaxed 32 placings, and has a work of separation of 1.40 J/m² for this one", "CaAl₄O₇ ends, before relaxing and in one cell of its face, in CaO, Al₂O₄ at 1.4 Å, Al₂ at 2.0 Å, O₂ at 2.4 Å (the cut goes through a plane of Ca₂O₂, and leaves it partly filled, with CaO)", "TaO₂ ends, before relaxing and in one cell of its face, in O, Ta₂O₂ at 1.5 Å"], "other_endings": [], "bonding": "shortest distance across 1.73 Å (O–Al, the film's atom first); contacts within 1.17 times their covalent radii and 0.7 Å of both atoms' shortest: O–Al 2.1 per nm² at 1.73–1.84 Å, Ta–O 3.1 per nm² at 2.00–2.36 Å, O–Ca 1.0 per nm² at 2.21 Å, Ta–Ca 1.0 per nm² at 3.52 Å", "structure": {"cell_A": [[0.0, 8.862, 0.0], [-10.882, 0.0, 0.0], [0.0, 0.0, 46.08]], "symbols": "Ca O O O O O Al Al Al Al O O O O Al Al Al Al O O O O Ca Ca O O O O O O Al Al Al Al O O O O Al Al Al Al O O O O Ca Ca O O O O O O Al Al Al Al O O O O Al Al Al Al O O O O Ca O Ca O O O O O Al Al Al Al O O O O Al Al Al Al O O O O Ca Ca O O O O O O Al Al Al Al O O O O Al Al Al Al O O O O Ca Ca O O O O O O Al Al Al Al O O O O Al Al Al Al O O O O Ca O O Ta Ta O O O O Ta Ta O O O O Ta Ta O O O O Ta Ta O O O O Ta Ta O O O O Ta Ta O O O O Ta Ta O O O O Ta Ta O O O O Ta Ta O O O O Ta Ta O O O O Ta Ta O O O O Ta Ta O O O O Ta Ta O O O O Ta Ta O O O O Ta Ta O O O O Ta Ta O O O O Ta Ta O O O O Ta Ta O O O O Ta Ta O O O O Ta Ta O O O", "substrate_atoms": 144, "positions_from_the_learned_potential_A": [[-1.38, 6.54, 7.54], [-2.25, 8.64, 7.12], [-10.77, 5.06, 8.18], [-2.44, 4.48, 7.94], [-3.21, 6.87, 8.81], [-0.46, 2.26, 8.01], [-3.56, 8.49, 8.39], [-1.22, 0.77, 8.2], [-3.74, 5.21, 8.8], [-0.99, 3.76, 8.6], [-5.35, 8.49, 8.84], [-2.66, 0.88, 9.28], [-3.91, 4.71, 10.49], [-1.19, 3.86, 10.44], [-5.34, 8.08, 10.73], [-2.61, 0.8, 11.02], [-0.04, 4.89, 11.34], [-2.7, 3.84, 11.42], [-0.55, 6.55, 11.23], [-3.18, 2.24, 11.74], [-3.75, 8.39, 11.42], [-0.98, 0.39, 11.45], [-5.04, 1.71, 12.87], [-2.32, 7.16, 12.87], [-5.04, 4.14, 12.87], [-2.32, 4.72, 12.87], [-3.62, 0.47, 14.28], [-0.9, 8.4, 14.28], [-1.33, 2.26, 14.33], [-4.05, 6.6, 14.33], [-1.84, 3.91, 14.35], [-4.56, 4.95, 14.35], [-2.01, 0.77, 14.88], [-4.73, 8.1, 14.88], [-3.4, 3.93, 15.24], [-0.68, 4.94, 15.24], [-2.11, 0.5, 16.64], [-4.83, 8.36, 16.64], [-3.51, 3.66, 17.01], [-0.79, 5.2, 17.01], [-3.68, 0.52, 17.54], [-0.96, 8.34, 17.54], [-4.19, 2.17, 17.55], [-1.47, 6.69, 17.55], [-1.9, 3.96, 17.6], [-4.62, 4.9, 17.6], [-3.2, 6.14, 19.01], [-0.48, 2.73, 19.01], [-3.2, 8.57, 19.01], [-0.48, 0.29, 19.01], [-1.67, 4.95, 20.65], [-4.34, 4.06, 20.29], [-4.86, 6.74, 20.7], [-2.21, 2.21, 20.56], [-5.54, 8.36, 20.51], [-2.85, 0.6, 20.49], [-0.03, 5.2, 21.15], [-2.85, 3.71, 21.11], [-1.68, 8.5, 21.41], [-4.39, 0.51, 21.39], [-10.74, 4.7, 22.98], [-2.95, 4.1, 22.92], [-1.79, 8.31, 23.18], [-4.7, 0.73, 23.21], [-1.54, 4.91, 23.64], [-4.5, 3.71, 23.86], [-1.83, 6.58, 23.4], [-5.27, 2.32, 23.3], [-0.34, 0.0, 23.87], [-3.24, 8.86, 23.83], [-4.16, 6.68, 23.08], [-5.53, 4.96, 24.94], [-6.82, 6.54, 7.54], [-7.69, 8.64, 7.12], [-5.32, 5.06, 8.18], [-7.88, 4.48, 7.94], [-8.65, 6.87, 8.81], [-5.91, 2.26, 8.01], [-9.0, 8.49, 8.39], [-6.66, 0.77, 8.2], [-9.18, 5.21, 8.8], [-6.43, 3.76, 8.6], [-10.79, 8.49, 8.84], [-8.1, 0.88, 9.28], [-9.36, 4.71, 10.49], [-6.63, 3.86, 10.44], [-10.78, 8.08, 10.73], [-8.05, 0.8, 11.02], [-5.48, 4.89, 11.34], [-8.14, 3.84, 11.42], [-5.99, 6.55, 11.23], [-8.62, 2.24, 11.74], [-9.2, 8.39, 11.42], [-6.42, 0.39, 11.45], [-10.48, 1.71, 12.87], [-7.76, 7.16, 12.87], [-10.48, 4.14, 12.87], [-7.76, 4.72, 12.87], [-9.06, 0.47, 14.28], [-6.34, 8.4, 14.28], [-6.77, 2.26, 14.33], [-9.49, 6.6, 14.33], [-7.28, 3.91, 14.35], [-10.0, 4.95, 14.35], [-7.45, 0.77, 14.88], [-10.17, 8.1, 14.88], [-8.85, 3.93, 15.24], [-6.13, 4.94, 15.24], [-7.55, 0.5, 16.64], [-10.27, 8.36, 16.64], [-8.95, 3.66, 17.01], [-6.23, 5.2, 17.01], [-9.12, 0.52, 17.54], [-6.4, 8.34, 17.54], [-9.63, 2.17, 17.55], [-6.91, 6.69, 17.55], [-7.34, 3.96, 17.6], [-10.06, 4.9, 17.6], [-8.64, 6.14, 19.01], [-5.92, 2.73, 19.01], [-8.64, 8.57, 19.01], [-5.92, 0.29, 19.01], [-7.13, 4.86, 20.28], [-9.83, 4.11, 20.36], [-10.34, 6.85, 20.96], [-7.68, 2.15, 20.33], [-0.09, 8.47, 20.58], [-8.29, 0.57, 20.5], [-5.56, 5.14, 20.91], [-8.24, 3.66, 20.93], [-7.16, 8.32, 21.28], [-9.89, 0.79, 21.43], [-5.52, 4.86, 22.63], [-8.16, 3.7, 22.67], [-7.28, 7.92, 23.02], [-9.92, 0.97, 23.31], [-7.0, 4.83, 23.68], [-9.41, 3.78, 23.89], [-7.83, 6.3, 23.29], [-10.0, 2.28, 24.54], [-5.68, 8.17, 23.5], [-8.58, 0.0, 23.57], [-9.96, 6.98, 23.55], [-8.1, 4.18, 25.05], [-9.93, 1.92, 38.96], [-1.21, 4.57, 37.33], [-0.12, 1.01, 37.68], [-1.42, 2.6, 37.8], [-3.17, 4.75, 37.84], [-9.91, 1.9, 36.17], [-1.23, 4.58, 35.48], [-9.93, 1.92, 34.01], [-2.31, 3.69, 33.92], [-3.55, 5.21, 34.09], [-1.06, 2.18, 34.11], [-1.22, 4.58, 32.46], [-9.93, 1.92, 31.98], [-1.31, 4.49, 30.44], [-0.02, 1.13, 30.43], [-1.42, 2.48, 30.43], [-3.27, 4.86, 30.52], [-9.92, 1.89, 28.79], [-1.36, 4.65, 28.48], [-9.94, 1.98, 26.79], [-2.37, 3.77, 26.87], [-3.58, 5.42, 26.78], [-1.12, 2.19, 26.77], [-1.24, 4.54, 25.31], [-7.75, 3.69, 38.96], [-9.92, 6.34, 37.33], [-8.82, 2.79, 37.68], [-10.13, 4.37, 37.8], [-1.0, 6.52, 37.84], [-7.74, 3.68, 36.17], [-9.93, 6.36, 35.48], [-7.75, 3.69, 34.01], [-0.13, 5.46, 33.92], [-1.37, 6.98, 34.09], [-9.77, 3.95, 34.11], [-9.93, 6.35, 32.46], [-7.75, 3.69, 31.98], [-9.87, 6.37, 30.43], [-8.86, 2.77, 30.43], [-10.15, 4.32, 30.43], [-1.04, 6.51, 30.5], [-7.79, 3.72, 28.98], [-10.15, 6.42, 28.39], [-7.83, 3.72, 26.97], [-0.36, 5.41, 26.92], [-1.42, 7.14, 26.49], [-9.93, 3.99, 27.01], [-9.91, 6.27, 25.66], [-1.22, 0.15, 38.96], [-3.39, 2.79, 37.33], [-2.29, 8.1, 37.68], [-3.6, 0.83, 37.8], [-5.35, 2.97, 37.84], [-1.21, 0.13, 36.17], [-3.4, 2.81, 35.48], [-1.22, 0.15, 34.01], [-4.49, 1.92, 33.92], [-5.73, 3.43, 34.09], [-3.24, 0.41, 34.11], [-3.4, 2.81, 32.46], [-1.22, 0.15, 31.98], [-3.43, 2.78, 30.44], [-2.29, 8.04, 30.57], [-3.5, 0.71, 30.42], [-5.49, 3.02, 30.43], [-1.19, 0.09, 29.0], [-3.39, 2.85, 28.45], [-1.2, 0.19, 27.14], [-4.37, 2.08, 26.88], [-5.85, 3.32, 27.08], [-3.14, 0.48, 26.72], [-3.62, 3.1, 25.36], [-3.4, 7.24, 38.96], [-5.57, 1.02, 37.33], [-4.47, 6.33, 37.68], [-5.78, 7.92, 37.8], [-7.53, 1.2, 37.84], [-3.38, 7.22, 36.17], [-5.58, 1.04, 35.48], [-3.4, 7.24, 34.01], [-6.66, 0.15, 33.92], [-7.9, 1.66, 34.09], [-5.42, 7.5, 34.11], [-5.57, 1.03, 32.46], [-3.4, 7.24, 31.98], [-5.49, 1.05, 30.39], [-4.53, 6.36, 30.45], [-5.8, 7.9, 30.41], [-7.53, 1.27, 30.43], [-3.3, 7.22, 28.97], [-5.47, 0.95, 28.35], [-3.3, 7.37, 27.12], [-6.6, 0.17, 26.85], [-7.93, 1.64, 26.77], [-5.29, 7.38, 26.84], [-5.47, 1.0, 25.65], [-5.57, 5.46, 38.96], [-7.74, 8.11, 37.33], [-6.65, 4.56, 37.68], [-7.95, 6.15, 37.8], [-9.7, 8.29, 37.84], [-5.56, 5.45, 36.17], [-7.75, 8.13, 35.48], [-5.57, 5.47, 34.01], [-8.84, 7.24, 33.92], [-10.08, 8.75, 34.09], [-7.59, 5.73, 34.11], [-7.75, 8.12, 32.46], [-5.57, 5.46, 31.98], [-7.86, 8.09, 30.41], [-6.58, 4.62, 30.44], [-7.9, 6.06, 30.39], [-9.88, 8.35, 30.47], [-5.49, 5.39, 28.88], [-7.8, 8.23, 28.39], [-5.66, 5.36, 26.88], [-8.92, 7.2, 27.0], [-10.1, 8.81, 26.69], [-7.58, 5.78, 27.19], [-7.66, 7.94, 25.77]], "relaxed_positions_A": [[-1.38, 6.54, 7.54], [-2.25, 8.64, 7.12], [-10.77, 5.06, 8.18], [-2.44, 4.48, 7.94], [-3.21, 6.87, 8.81], [-0.46, 2.26, 8.01], [-3.56, 8.49, 8.39], [-1.22, 0.77, 8.2], [-3.74, 5.21, 8.8], [-0.99, 3.76, 8.6], [-5.35, 8.49, 8.84], [-2.66, 0.88, 9.28], [-3.91, 4.71, 10.49], [-1.19, 3.86, 10.44], [-5.34, 8.08, 10.73], [-2.61, 0.8, 11.02], [-0.04, 4.89, 11.34], [-2.7, 3.84, 11.42], [-0.55, 6.55, 11.23], [-3.18, 2.24, 11.74], [-3.75, 8.39, 11.42], [-0.98, 0.39, 11.45], [-5.04, 1.71, 12.87], [-2.32, 7.16, 12.87], [-5.04, 4.14, 12.87], [-2.32, 4.72, 12.87], [-3.62, 0.47, 14.28], [-0.9, 8.4, 14.28], [-1.33, 2.26, 14.33], [-4.05, 6.6, 14.33], [-1.84, 3.91, 14.35], [-4.56, 4.95, 14.35], [-2.01, 0.77, 14.88], [-4.73, 8.1, 14.88], [-3.4, 3.93, 15.24], [-0.68, 4.94, 15.24], [-2.11, 0.5, 16.64], [-4.83, 8.36, 16.64], [-3.51, 3.66, 17.01], [-0.79, 5.2, 17.01], [-3.68, 0.52, 17.54], [-0.96, 8.34, 17.54], [-4.19, 2.17, 17.55], [-1.47, 6.69, 17.55], [-1.9, 3.96, 17.6], [-4.62, 4.9, 17.6], [-3.2, 6.14, 19.01], [-0.48, 2.73, 19.01], [-3.2, 8.57, 19.01], [-0.48, 0.29, 19.01], [-1.65, 4.89, 20.62], [-4.34, 4.05, 20.32], [-4.9, 6.74, 20.5], [-2.21, 2.18, 20.51], [-5.56, 8.34, 20.5], [-2.87, 0.58, 20.5], [-0.02, 5.19, 21.15], [-2.84, 3.68, 21.1], [-1.72, 8.45, 21.4], [-4.42, 0.53, 21.36], [-10.76, 4.69, 22.97], [-2.89, 3.9, 22.92], [-1.89, 8.19, 23.15], [-4.73, 0.72, 23.16], [-1.57, 4.82, 23.65], [-4.49, 3.64, 23.83], [-2.02, 6.47, 23.46], [-5.34, 2.3, 23.26], [-0.41, -0.13, 23.8], [-3.29, 8.85, 23.85], [-4.34, 6.68, 23.97], [-5.57, 4.87, 24.99], [-6.82, 6.54, 7.54], [-7.69, 8.64, 7.12], [-5.32, 5.06, 8.18], [-7.88, 4.48, 7.94], [-8.65, 6.87, 8.81], [-5.91, 2.26, 8.01], [-9.0, 8.49, 8.39], [-6.66, 0.77, 8.2], [-9.18, 5.21, 8.8], [-6.43, 3.76, 8.6], [-10.79, 8.49, 8.84], [-8.1, 0.88, 9.28], [-9.36, 4.71, 10.49], [-6.63, 3.86, 10.44], [-10.78, 8.08, 10.73], [-8.05, 0.8, 11.02], [-5.48, 4.89, 11.34], [-8.14, 3.84, 11.42], [-5.99, 6.55, 11.23], [-8.62, 2.24, 11.74], [-9.2, 8.39, 11.42], [-6.42, 0.39, 11.45], [-10.48, 1.71, 12.87], [-7.76, 7.16, 12.87], [-10.48, 4.14, 12.87], [-7.76, 4.72, 12.87], [-9.06, 0.47, 14.28], [-6.34, 8.4, 14.28], [-6.77, 2.26, 14.33], [-9.49, 6.6, 14.33], [-7.28, 3.91, 14.35], [-10.0, 4.95, 14.35], [-7.45, 0.77, 14.88], [-10.17, 8.1, 14.88], [-8.85, 3.93, 15.24], [-6.13, 4.94, 15.24], [-7.55, 0.5, 16.64], [-10.27, 8.36, 16.64], [-8.95, 3.66, 17.01], [-6.23, 5.2, 17.01], [-9.12, 0.52, 17.54], [-6.4, 8.34, 17.54], [-9.63, 2.17, 17.55], [-6.91, 6.69, 17.55], [-7.34, 3.96, 17.6], [-10.06, 4.9, 17.6], [-8.64, 6.14, 19.01], [-5.92, 2.73, 19.01], [-8.64, 8.57, 19.01], [-5.92, 0.29, 19.01], [-7.09, 4.86, 20.31], [-9.81, 4.12, 20.34], [-10.36, 6.84, 20.95], [-7.7, 2.15, 20.28], [-0.13, 8.46, 20.59], [-8.32, 0.57, 20.5], [-5.51, 5.18, 20.96], [-8.22, 3.66, 20.92], [-7.18, 8.32, 21.27], [-9.93, 0.79, 21.42], [-5.45, 4.92, 22.69], [-8.16, 3.67, 22.66], [-7.32, 7.89, 22.99], [-10.0, 0.9, 23.3], [-7.0, 4.77, 23.69], [-9.42, 3.72, 23.88], [-7.81, 6.26, 23.29], [-10.06, 2.23, 24.49], [-5.74, 8.2, 23.5], [-8.64, -0.06, 23.55], [-9.96, 6.91, 23.61], [-8.14, 4.15, 25.04], [-9.96, 1.87, 39.01], [-1.24, 4.52, 37.39], [-0.15, 0.97, 37.73], [-1.45, 2.56, 37.86], [-3.2, 4.7, 37.9], [-9.94, 1.86, 36.23], [-1.26, 4.54, 35.54], [-9.96, 1.88, 34.07], [-2.34, 3.65, 33.98], [-3.58, 5.16, 34.15], [-1.1, 2.14, 34.17], [-1.25, 4.53, 32.52], [-9.96, 1.87, 32.04], [-1.34, 4.45, 30.5], [-0.07, 1.09, 30.47], [-1.48, 2.43, 30.51], [-3.3, 4.81, 30.58], [-9.94, 1.88, 28.86], [-1.39, 4.56, 28.53], [-9.93, 1.96, 26.84], [-2.39, 3.7, 26.91], [-3.64, 5.39, 26.75], [-1.11, 2.09, 26.74], [-1.27, 4.49, 25.32], [-7.78, 3.64, 39.01], [-9.95, 6.29, 37.39], [-8.85, 2.74, 37.73], [-10.16, 4.33, 37.86], [-1.03, 6.47, 37.9], [-7.77, 3.63, 36.23], [-9.96, 6.31, 35.54], [-7.78, 3.65, 34.07], [-0.17, 5.42, 33.98], [-1.41, 6.93, 34.15], [-9.8, 3.91, 34.17], [-9.96, 6.3, 32.52], [-7.78, 3.64, 32.04], [-9.91, 6.34, 30.48], [-8.91, 2.72, 30.48], [-10.18, 4.29, 30.47], [-1.11, 6.47, 30.56], [-7.84, 3.67, 29.04], [-10.17, 6.36, 28.43], [-7.89, 3.63, 26.99], [-0.42, 5.32, 26.96], [-1.52, 7.04, 26.59], [-9.94, 3.94, 27.09], [-9.98, 6.22, 25.71], [-1.25, 0.1, 39.01], [-3.42, 2.75, 37.39], [-2.33, 8.06, 37.73], [-3.63, 0.78, 37.86], [-5.38, 2.93, 37.9], [-1.24, 0.09, 36.23], [-3.43, 2.77, 35.54], [-1.25, 0.1, 34.07], [-4.52, 1.87, 33.98], [-5.76, 3.39, 34.15], [-3.27, 0.36, 34.17], [-3.43, 2.76, 32.52], [-1.25, 0.1, 32.04], [-3.48, 2.73, 30.48], [-2.26, 8.06, 30.66], [-3.57, 0.65, 30.51], [-5.53, 2.97, 30.47], [-1.25, 0.06, 29.04], [-3.41, 2.79, 28.5], [-1.28, 0.11, 27.16], [-4.37, 2.05, 26.89], [-5.86, 3.3, 27.18], [-3.23, 0.38, 26.78], [-3.66, 3.02, 25.34], [-3.43, 7.19, 39.01], [-5.6, 0.97, 37.39], [-4.5, 6.28, 37.73], [-5.81, 7.87, 37.86], [-7.56, 1.16, 37.9], [-3.41, 7.18, 36.23], [-5.61, 0.99, 35.54], [-3.43, 7.19, 34.07], [-6.69, 0.1, 33.98], [-7.93, 1.62, 34.15], [-5.45, 7.45, 34.17], [-5.6, 0.99, 32.52], [-3.43, 7.19, 32.04], [-5.55, 1.0, 30.43], [-4.63, 6.26, 30.53], [-5.8, 7.85, 30.48], [-7.58, 1.24, 30.47], [-3.37, 7.17, 29.14], [-5.49, 0.88, 28.38], [-3.36, 7.3, 27.3], [-6.61, 0.12, 26.88], [-7.94, 1.57, 26.88], [-5.32, 7.32, 26.72], [-5.55, 1.03, 25.68], [-5.6, 5.42, 39.01], [-7.77, 8.06, 37.39], [-6.68, 4.51, 37.73], [-7.98, 6.1, 37.86], [-9.73, 8.24, 37.9], [-5.59, 5.4, 36.23], [-7.79, 8.08, 35.54], [-5.6, 5.42, 34.07], [-8.87, 7.19, 33.98], [-10.11, 8.7, 34.15], [-7.62, 5.68, 34.17], [-7.78, 8.08, 32.52], [-5.6, 5.42, 32.04], [-7.89, 8.04, 30.46], [-6.64, 4.56, 30.49], [-7.94, 6.01, 30.46], [-9.92, 8.32, 30.53], [-5.52, 5.38, 28.92], [-7.82, 8.14, 28.44], [-5.72, 5.29, 26.94], [-8.97, 7.16, 27.03], [-10.15, 8.77, 26.77], [-7.62, 5.72, 27.2], [-7.74, 7.92, 25.8]], "largest_force_eV_per_A": 0.065}, "notes_on_the_results": {"warnings": ["CaAl₄O₇'s bare levels, and so the dipole, are those of its partly filled plane, and may be far from a real surface's. So may the line-up, where the crystals hardly bond.", "The joined cell has rearranged, moving an atom of Ca in CaAl₄O₇ by 1.6 Å, and another search could end elsewhere.", "Alone, the slab of TaO₂ has rearranged, moving an atom of O by 1.4 Å. Its bare levels are that slab's, and the work is measured against it."]}, "run_times": ["structure search with the learned potential PET-MAD and D3 (264 atoms): 749 s on 16 vCPUs (Intel Xeon).", "r²SCAN+rVV10 potentials and edges of a bulk crystal in our DFT code (24 atoms): 5 s on 16 vCPUs (AMD EPYC).", "HSE06 band edges of a bulk crystal in our DFT code (24 atoms): 12 s on 16 vCPUs (AMD EPYC).", "r²SCAN+rVV10 relaxation of a slab in our DFT code, 3 runs (120 to 264 atoms): 122 to 1,593 s each on 16 vCPUs (Intel Xeon).", "r²SCAN+rVV10 single point of a slab in our DFT code (264 atoms): 399 s on 60 vCPUs (Intel Xeon).", "r²SCAN+rVV10 single point of a slab in our DFT code, 2 runs (120 to 144 atoms): 478 to 509 s each on 16 vCPUs (Intel Xeon)."]}